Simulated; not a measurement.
{"material": "amorphous Al₄₃Si₃₄Y₂₃ oxide", "family": "silicate, aluminate and oxynitride glasses", "design": {"Al": 43, "Mg": 0, "Sr": 0, "La": 0, "Y": 23, "Sc": 0, "Ta": 0, "Ti": 0, "nitrogen": 0}, "nominal_atomic_percent": {"Al": 16.11, "Si": 12.73, "Y": 8.61, "O": 62.55}, "method": "One small cell of this glass, which a learned potential quenched from the melt. r²SCAN in the DFT code relaxed the atoms without spin, in a cell whose volume the potential had set, and HSE06 was run on the result. A gap lies between a cell's highest filled and lowest empty levels at Γ, so tail and defect states count. The formation energy is from the elements' crystals and O₂ and N₂ molecules, with no correction. The quench is many orders of magnitude faster than any real melt's, and the glass has no hydrogen or pores, so a deposited film may be denser or lighter. This composition may crystallise or unmix when it is really melted.", "check_against_measurements": "None of these values has been checked against measurements.", "atoms_in_the_cell": {"Al": 13, "O": 52, "Si": 11, "Y": 7}, "shows_crystalline_order": false, "formation_energy_ev_per_atom": -3.18, "r2scan_gap_ev": 4.533, "hse06_gap_ev": 5.592, "relaxation": {"converged": true, "steps": 8, "energy_change_ev": -0.098, "largest_force_left_ev_per_angstrom": 0.043}, "structure_from_the_learned_potential": {"cubic_cell_side_angstrom": 10.279, "positions_angstrom": {"Al": [[3.6, 8.934, 7.07], [5.373, 8.714, 0.853], [8.22, 0.96, 8.149], [8.21, 5.832, 7.602], [0.732, 2.468, 8.104], [6.282, 3.691, 6.349], [5.065, 5.996, 7.075], [3.459, 3.21, 7.831], [6.657, 2.339, 2.732], [4.543, 3.243, 0.495], [4.347, 7.756, 3.526], [5.218, 0.919, 8.862], [8.803, 7.382, 4.853]], "O": [[3.021, 3.891, 1.009], [6.738, 1.807, 8.634], [3.902, 8.536, 1.952], [4.1, 5.934, 8.866], [7.076, 0.823, 3.823], [6.532, 5.944, 8.26], [4.792, 4.194, 7.215], [1.881, 3.849, 8.296], [5.827, 4.417, 0.052], [1.69, 6.658, 6.594], [8.245, 10.015, 9.382], [9.793, 4.821, 5.072], [5.755, 7.16, 0.251], [0.38, 2.994, 0.923], [3.18, 2.202, 6.392], [9.811, 0.818, 4.106], [1.031, 4.845, 2.631], [8.313, 0.604, 6.428], [1.917, 2.233, 2.805], [9.434, 5.331, 8.812], [6.09, 5.314, 5.55], [2.806, 8.847, 8.643], [0.271, 7.671, 4.45], [1.58, 0.936, 8.183], [2.183, 9.145, 5.909], [7.915, 6.207, 3.77], [9.41, 2.165, 8.774], [4.632, 0.215, 7.131], [4.47, 7.522, 6.628], [6.652, 4.013, 3.337], [5.418, 8.932, 4.262], [8.346, 2.7, 4.876], [0.213, 2.634, 6.407], [5.197, 2.151, 1.749], [8.012, 4.07, 6.951], [8.707, 5.204, 0.991], [0.764, 6.58, 0.304], [4.953, 10.086, 10.149], [5.229, 6.303, 3.254], [8.519, 7.054, 6.505], [1.649, 9.932, 3.041], [5.805, 2.173, 5.712], [4.176, 2.35, 9.232], [8.635, 7.487, 9.934], [3.85, 0.807, 4.432], [6.618, 9.271, 1.962], [1.912, 0.175, 0.439], [2.717, 7.368, 4.076], [9.78, 9.204, 1.28], [0.341, 9.028, 9.084], [8.093, 8.891, 4.271], [8.173, 2.415, 1.827]], "Si": [[5.553, 5.887, 9.642], [6.768, 9.405, 3.543], [1.681, 7.644, 5.337], [1.649, 3.586, 1.825], [9.505, 6.157, 10.25], [1.709, 9.942, 9.183], [8.413, 1.027, 4.89], [4.456, 1.324, 5.825], [6.427, 5.519, 3.928], [9.289, 3.587, 5.909], [9.271, 8.982, 10.019]], "Y": [[1.629, 0.925, 4.942], [8.159, 3.313, 10.126], [1.906, 6.127, 8.625], [3.497, 0.522, 2.098], [0.126, 0.952, 1.902], [1.288, 7.937, 2.306], [9.194, 4.402, 2.991]]}}, "structure_relaxed_by_dft": {"cubic_cell_side_angstrom": 10.279, "positions_angstrom": {"Al": [[3.597, 8.932, 7.042], [5.382, 8.713, 0.863], [8.211, 0.924, 8.154], [8.212, 5.839, 7.594], [0.737, 2.456, 8.145], [6.274, 3.704, 6.377], [5.069, 6.009, 7.072], [3.452, 3.208, 7.849], [6.662, 2.372, 2.73], [4.551, 3.265, 0.503], [4.339, 7.762, 3.552], [5.22, 0.916, 8.878], [8.803, 7.428, 4.878]], "O": [[3.011, 3.862, 1.002], [6.745, 1.78, 8.652], [3.9, 8.531, 1.961], [4.108, 5.971, 8.866], [7.066, 0.848, 3.818], [6.533, 5.967, 8.261], [4.78, 4.206, 7.229], [1.883, 3.853, 8.311], [5.83, 4.43, 0.043], [1.64, 6.689, 6.574], [8.228, 9.982, 9.393], [9.795, 4.825, 5.111], [5.781, 7.154, 0.276], [0.394, 2.931, 0.84], [3.178, 2.206, 6.405], [9.811, 0.791, 4.11], [0.993, 4.799, 2.579], [8.3, 0.597, 6.43], [1.878, 2.208, 2.76], [9.409, 5.284, 8.819], [6.114, 5.33, 5.576], [2.801, 8.808, 8.609], [0.258, 7.696, 4.425], [1.611, 0.944, 8.251], [2.178, 9.166, 5.889], [7.909, 6.244, 3.803], [9.404, 2.117, 8.777], [4.622, 0.212, 7.133], [4.446, 7.513, 6.59], [6.662, 4.037, 3.353], [5.412, 8.939, 4.275], [8.395, 2.694, 4.848], [0.206, 2.618, 6.44], [5.207, 2.166, 1.748], [8.012, 4.051, 6.958], [8.738, 5.205, 1.0], [0.773, 6.571, 0.247], [4.941, 10.085, 10.166], [5.227, 6.309, 3.285], [8.552, 7.08, 6.529], [1.66, 9.94, 3.06], [5.8, 2.185, 5.744], [4.189, 2.351, 9.242], [8.638, 7.461, 9.884], [3.854, 0.825, 4.43], [6.608, 9.295, 1.977], [1.928, 0.057, 0.457], [2.698, 7.368, 4.065], [9.795, 9.154, 1.252], [0.334, 9.024, 9.047], [8.081, 8.945, 4.316], [8.194, 2.435, 1.844]], "Si": [[5.554, 5.901, 9.644], [6.757, 9.43, 3.558], [1.66, 7.667, 5.311], [1.618, 3.553, 1.775], [9.51, 6.146, 10.235], [1.716, 9.899, 9.179], [8.411, 1.012, 4.887], [4.448, 1.332, 5.837], [6.431, 5.536, 3.951], [9.291, 3.579, 5.913], [9.278, 8.948, 9.991]], "Y": [[1.619, 0.961, 4.929], [8.219, 3.319, 10.126], [1.919, 6.181, 8.59], [3.483, 0.535, 2.069], [0.089, 0.93, 1.886], [1.356, 7.997, 2.245], [9.18, 4.421, 3.035]]}}, "run_times": ["a learned potential's quench at 7 K/ps in LAMMPS, 4 melts to a run, 4 runs (398 to 403 atoms): 3,809 to 3,970 s each on 4 vCPUs (AMD EPYC).", "a learned potential's quench of 6 small cells in LAMMPS (80 atoms): 246 s on 4 vCPUs (AMD EPYC).", "r²SCAN relaxation, 6 runs (80 to 83 atoms): 24 to 79 s each on 16 vCPUs (AMD EPYC, Intel Xeon).", "r²SCAN single point, 6 runs (80 to 83 atoms): 5 to 13 s each on 16 vCPUs (AMD EPYC, Intel Xeon).", "HSE06 single point, 6 runs (80 to 83 atoms): 11 to 19 s each on 16 vCPUs (AMD EPYC)."]}